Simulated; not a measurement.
{"material": "R-3m AgInO₂(01-12) on Fm-3m NaI(100)", "family": "junctions of semiconductors and insulators", "design": {"substrate": "NaI", "film": "AgInO2", "fit": 1}, "method": "One abrupt interface between two stoichiometric slabs in vacuum, at 0 K, with the film strained to the substrate. Indices are on the axes of each space group's standard setting. Each crystal was relaxed beforehand in r²SCAN+rVV10 in VASP. The learned potential PET-MAD ranked its faces and endings, and with D3 chose the arrangement, and but for magnetic metals and some other magnets set the film's thinning and inner displacements and each slab's far face, which DFT holds as they are. r²SCAN+rVV10 in our DFT code (PAW, 480 eV, dipole correction) relaxed up to 6 Å on each side of the interface, and the same atoms of each slab alone, for up to three pairs of endings. The values are those of the pair with the highest work of separation less the cost of its two cuts, which is the potential's less what the bare slabs gain in DFT. Band edges are those of the unstrained bulk crystals in HSE06, plus any spin–orbit shift from r²SCAN in VASP, lined up by the atoms' potentials in each slab's middle, and followed to the interface along any field there.", "check_against_measurements": {"summary": "The valence offsets were compared with published measurements on 103 pairs, whatever face was measured, and the conduction offsets on 40, many of them derived from measured gaps. They were 0.91 and 0.93 eV off (root mean square). Half of the valence offsets were within 0.38 eV, but 19 missed by over 1 eV, and the worst by 3.9 eV. Sorted afterwards, those with a face that is said to be made neutral by a partly filled plane, or with a warning of a field, did no better than predicting no change, and those with a gap of over 6 eV were about 1.2 eV off. The work and the dipole are unchecked. About a fifth of the library was added after this comparison: most of its magnets, ordered alloys and semimetals, every crystal of over 24 atoms, and those with Pr, Nd or a noble gas.", "properties": {"valence offset": {"bar": "missed, with a mean error in a change of 0.92 eV, against a bar of 0.35 and 1.76 for predicting no change", "least_change_taken_as_resolved": "0.95 eV"}, "conduction offset": {"bar": "missed, with a mean error in a change of 0.70 eV, against a bar of 0.35 and 1.42 for predicting no change", "least_change_taken_as_resolved": "0.95 eV"}}}, "known_limit": "Our DFT code often warns that a k-mesh, which is shifted off Γ, lacks the crystal's symmetry. For 107 bulk crystals with that warning, the HSE06 gaps were within 0.1 eV of VASP's. Its effect on the slabs is untested.", "warnings": ["Nothing tests how far the two crystals would react in time, or whether this interface could be grown. Other faces, endings or oxygen contents can give very different values."], "substrate": {"formula": "NaI", "space_group": "Fm-3m", "lattice_lengths_A": [6.381, 6.381, 6.381], "face": "(100)", "cells_in_the_ending": 1, "outer_planes_before_relaxing": "NaI, NaI at 3.2 Å", "on_the_relaxed_bare_face": "each element's outermost atom lies at a depth of 0.0 Å for I and 0.2 Å for Na", "hse06_gap_eV": 4.47, "r2scan_rvv10_gap_without_spin_orbit_coupling_eV": 4.49, "spin_orbit_coupling_included": true, "bare_ionisation_energy_eV": 6.15, "bare_electron_affinity_eV": 1.68}, "film": {"formula": "AgInO2", "space_group": "R-3m", "lattice_lengths_A": [3.275, 3.275, 18.912], "face": "(01-12)", "cells_in_the_ending": 1, "outer_planes_before_relaxing": "O, AgIn at 0.6 Å, O at 1.2 Å, O at 2.7 Å", "on_the_relaxed_bare_face": "each element's outermost atom lies at a depth of 0.0 Å for O, 0.7 Å for In and 0.8 Å for Ag", "note": "The lattice lengths are the unstrained crystal's, and the bare levels the strained film's.", "hse06_gap_eV": 1.62, "r2scan_rvv10_gap_without_spin_orbit_coupling_eV": 0.7, "spin_orbit_coupling_included": true, "bare_ionisation_energy_eV": 6.51, "bare_electron_affinity_eV": 4.89}, "fit": "2 cells of AgInO₂(01-12) on 2 of NaI(100), with [01-1-1] along [001], in 40.7 Å² and 96 atoms; the film is strained by −2.6% and −3.0% in the plane and +3.5% along its normal", "values": {"valence_offset_eV": -0.1, "conduction_offset_eV": -2.96, "work_of_separation_J_per_m2": 0.48, "shortest_distance_across_A": 2.4, "interface_dipole_eV": 0.26, "alignment": "between types I and II, as the two valence edges are nearly level"}, "standard_errors": {}, "definitions": {"valence_offset_eV": "The film's valence edge less the substrate's.", "conduction_offset_eV": "The film's conduction edge less the substrate's.", "work_of_separation_J_per_m2": "The energy to part the interface into two relaxed slabs, with the film still strained.", "shortest_distance_across_A": "The shortest distance between an atom of the substrate and one of the film.", "interface_dipole_eV": "How far joining raises the film's levels against the substrate's, from where a common vacuum level puts them."}, "search": ["the learned potential PET-MAD, with D3's dispersion, relaxed 32 placings, and has a work of separation of 0.49 J/m² for this one", "NaI ends, before relaxing and in one cell of its face, in NaI, NaI at 3.2 Å", "AgInO₂ ends, before relaxing and in one cell of its face, in O, AgIn at 0.6 Å, O at 1.2 Å, O at 2.7 Å"], "other_endings": [], "bonding": "shortest distance across 2.40 Å (O–Na, the film's atom first); contacts within 1.17 times their covalent radii and 0.7 Å of both atoms' shortest: O–Na 4.9 per nm² at 2.40–2.43 Å, Ag–I 2.5 per nm² at 3.14 Å, In–I 2.5 per nm² at 3.26 Å", "structure": {"cell_A": [[4.512, 4.512, 0.0], [-4.512, 4.512, 0.0], [0.0, 0.0, 56.0]], "symbols": "Na I Na I Na I Na I Na I Na I Na I Na I Na I Na I Na I Na I O Ag In O O Ag In O O Ag In O O Ag In O O Ag In O O Ag In O O Ag In O O Ag In O O Ag In O O Ag In O O Ag In O O Ag In O O Ag In O O Ag In O O Ag In O O Ag In O O Ag In O O Ag In O", "substrate_atoms": 24, "positions_from_the_learned_potential_A": [[-2.25, 6.77, 7.09], [-4.51, 4.51, 6.92], [-4.5, 4.52, 10.13], [-2.25, 6.77, 10.19], [2.26, 2.26, 13.35], [0.0, 0.0, 13.35], [0.0, 0.0, 16.54], [2.26, 2.26, 16.54], [2.19, 2.21, 19.71], [4.45, 4.46, 19.76], [4.1, 4.26, 23.19], [1.93, 2.02, 22.93], [-2.25, 2.26, 7.09], [0.01, 4.51, 6.92], [0.01, 4.52, 10.13], [-2.25, 2.26, 10.19], [-2.26, 2.26, 13.35], [0.0, 4.51, 13.35], [0.0, 4.51, 16.54], [-2.26, 2.26, 16.54], [-2.2, 2.33, 19.7], [0.05, 4.58, 19.7], [0.21, 4.95, 22.82], [-1.99, 2.55, 22.8], [1.77, 2.48, 49.08], [0.42, 1.12, 48.27], [-0.85, 6.62, 48.32], [3.5, 4.21, 47.72], [-1.17, 6.3, 46.21], [-2.54, 4.93, 45.49], [3.11, 3.81, 45.58], [0.59, 8.07, 44.85], [2.64, 3.34, 43.45], [1.28, 1.99, 42.77], [0.15, 7.63, 42.77], [-0.09, 0.64, 42.1], [-0.18, 7.28, 40.64], [-1.55, 5.93, 39.96], [4.09, 4.8, 39.96], [-2.92, 4.58, 39.29], [3.76, 4.46, 37.82], [2.39, 3.1, 37.15], [-3.25, 4.23, 37.15], [1.02, 1.76, 36.48], [-3.58, 3.89, 35.01], [-0.43, 7.05, 34.34], [0.69, 1.41, 34.34], [-1.8, 5.7, 33.67], [0.36, 1.06, 32.2], [3.51, 4.22, 31.53], [-2.13, 5.35, 31.53], [2.14, 2.87, 30.86], [-2.59, 4.91, 29.45], [0.56, 8.02, 28.78], [1.72, 2.42, 28.76], [-0.79, 6.65, 28.03], [1.27, 2.01, 26.65], [-0.16, 0.61, 26.22], [-1.23, 6.26, 25.92], [3.08, 3.78, 25.35], [-0.48, 4.73, 49.08], [-1.84, 3.38, 48.27], [1.4, 4.37, 48.32], [1.25, 6.47, 47.72], [1.08, 4.04, 46.21], [-0.28, 2.68, 45.49], [0.85, 6.07, 45.58], [2.85, 5.81, 44.85], [0.38, 5.6, 43.45], [-0.98, 4.24, 42.77], [2.4, 5.37, 42.77], [-2.35, 2.89, 42.1], [2.07, 5.03, 40.64], [0.71, 3.67, 39.96], [1.83, 7.06, 39.96], [-0.66, 2.32, 39.29], [1.5, 6.71, 37.82], [0.14, 5.36, 37.15], [-0.99, 1.98, 37.15], [-1.23, 4.01, 36.48], [-1.32, 1.63, 35.01], [1.82, 4.79, 34.34], [-1.56, 3.66, 34.34], [0.45, 3.44, 33.67], [-1.89, 3.32, 32.2], [1.26, 6.48, 31.53], [0.13, 3.1, 31.53], [-0.11, 5.13, 30.86], [-0.3, 2.65, 29.45], [2.81, 5.79, 28.81], [-0.61, 4.63, 28.72], [1.43, 4.44, 28.08], [-1.04, 4.17, 26.61], [-2.44, 2.73, 25.84], [1.08, 4.04, 26.0], [0.6, 5.81, 25.05]], "relaxed_positions_A": [[-2.25, 6.77, 7.09], [-4.51, 4.51, 6.92], [-4.5, 4.52, 10.13], [-2.25, 6.77, 10.19], [2.26, 2.26, 13.35], [0.0, 0.0, 13.35], [0.0, 0.0, 16.54], [2.26, 2.26, 16.54], [2.19, 2.21, 19.71], [4.45, 4.47, 19.78], [4.1, 4.29, 23.22], [1.93, 2.02, 22.97], [-2.25, 2.26, 7.09], [0.01, 4.51, 6.92], [0.01, 4.52, 10.13], [-2.25, 2.26, 10.19], [-2.26, 2.26, 13.35], [0.0, 4.51, 13.35], [0.0, 4.51, 16.54], [-2.26, 2.26, 16.54], [-2.2, 2.34, 19.69], [0.06, 4.59, 19.7], [0.22, 4.98, 22.83], [-2.0, 2.58, 22.79], [1.76, 2.46, 49.09], [0.41, 1.1, 48.27], [-0.86, 6.6, 48.33], [3.5, 4.19, 47.73], [-1.18, 6.28, 46.21], [-2.54, 4.91, 45.5], [3.1, 3.79, 45.58], [0.58, 8.05, 44.86], [2.63, 3.32, 43.45], [1.27, 1.97, 42.78], [0.14, 7.61, 42.78], [-0.1, 0.62, 42.11], [-0.19, 7.26, 40.64], [-1.56, 5.91, 39.97], [4.08, 4.78, 39.97], [-2.93, 4.56, 39.3], [3.75, 4.44, 37.83], [2.39, 3.08, 37.16], [-3.25, 4.21, 37.16], [1.02, 1.74, 36.49], [-3.58, 3.87, 35.02], [-0.44, 7.03, 34.35], [0.69, 1.39, 34.35], [-1.81, 5.68, 33.68], [0.36, 1.04, 32.21], [3.51, 4.2, 31.53], [-2.14, 5.33, 31.54], [2.14, 2.85, 30.86], [-2.59, 4.91, 29.45], [0.57, 8.02, 28.76], [1.72, 2.42, 28.76], [-0.79, 6.65, 28.03], [1.28, 2.0, 26.65], [-0.16, 0.58, 26.26], [-1.23, 6.25, 25.92], [3.07, 3.77, 25.36], [-0.49, 4.71, 49.09], [-1.85, 3.36, 48.27], [1.4, 4.35, 48.33], [1.24, 6.45, 47.73], [1.08, 4.02, 46.21], [-0.29, 2.66, 45.5], [0.84, 6.05, 45.58], [2.84, 5.79, 44.86], [0.38, 5.58, 43.45], [-0.99, 4.22, 42.78], [2.4, 5.35, 42.78], [-2.36, 2.87, 42.11], [2.07, 5.01, 40.64], [0.7, 3.65, 39.97], [1.83, 7.04, 39.97], [-0.67, 2.3, 39.3], [1.5, 6.69, 37.83], [0.13, 5.34, 37.16], [-1.0, 1.96, 37.16], [-1.24, 3.99, 36.49], [-1.33, 1.61, 35.02], [1.82, 4.77, 34.35], [-1.57, 3.64, 34.35], [0.45, 3.42, 33.68], [-1.9, 3.3, 32.21], [1.25, 6.46, 31.53], [0.12, 3.08, 31.54], [-0.12, 5.11, 30.86], [-0.3, 2.64, 29.45], [2.8, 5.8, 28.8], [-0.6, 4.63, 28.73], [1.44, 4.44, 28.08], [-1.04, 4.17, 26.62], [-2.46, 2.72, 25.89], [1.08, 4.03, 26.0], [0.6, 5.8, 25.05]], "largest_force_eV_per_A": 0.023}, "run_times": ["structure search with the learned potential PET-MAD and D3 (96 atoms): 149 s on 16 vCPUs (AMD EPYC).", "r²SCAN+rVV10 potentials and edges of a bulk crystal in our DFT code, 2 runs (2 to 4 atoms): 7 s each on 16 vCPUs (Intel Xeon).", "HSE06 band edges of a bulk crystal in our DFT code, 2 runs (2 to 4 atoms): 5 to 6 s each on 16 vCPUs (AMD EPYC).", "r²SCAN+rVV10 relaxation of a slab in our DFT code, 3 runs (24 to 96 atoms): 37 to 195 s each on 16 vCPUs (AMD EPYC, Intel Xeon).", "r²SCAN+rVV10 single point of a slab in our DFT code, 3 runs (24 to 96 atoms): 18 to 180 s each on 16 vCPUs (AMD EPYC, Intel Xeon)."]}